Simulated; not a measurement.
{"formula": "Li2LaAtO6", "space_group": "R-3", "property": "Bader charges", "method": {"name": "r²SCAN, with Bader's analysis of the density", "program": "our DFT code", "known_error": "In our tests on over 100 crystals, our DFT code's and VASP's mean charges of an element differed by 0.01 e in the median, and by about 0.3 e at most, in perchlorates, where our DFT code's match a calculation with all the electrons."}, "notes": ["A Bader charge is not an oxidation state: in a salt it's usually smaller, and in an alloy it also counts how the atoms share the space.", "Our own script averages the atoms' charges, and gives any maximum of the density on a bond between two like atoms of a non-metal or metalloid to those atoms.", "The values leave out spin–orbit coupling.", "The remaining notes are on the crystal's structure and ground state.", "Nearly all the compounds of At from which the hull is built are copies of like elements' compounds, so a missing competing phase is likelier than usual.", "Spin–orbit coupling, left out unless a result names it, is strong in At. In our r²SCAN tests it raised four astatides' formation energies by 0.2 eV per At atom, lowered KAtF₄'s by as much, and narrowed the astatides' gaps by up to 0.9 eV.", "The gap in r²SCAN is typically 20 to 30% too narrow, by our tests."], "values": {"mean_charges_e": {"Li": 0.9, "La": 2.27, "At": 3.35, "O": -1.24}, "mean_basin_volumes_Å3": {"Li": 3.0, "La": 19.7, "At": 11.1, "O": 16.1}}, "structure": {"cell": {"a": 5.296, "c": 16.483}, "sites": [["Li", "6c", 0, 0, 0.1959], ["La", "3a", 0, 0, 0], ["At", "3b", 0, 0, 0.5], ["O", "18f", 0.0072, 0.3137, 0.5682]], "relaxed_in": "r²SCAN", "starting_structure": "a guess, made by putting other elements into another crystal's structure, with its cell estimated from like compounds, by learned potentials and a fit to DFT's volumes"}, "ground_state": {"method": "r²SCAN", "program": "our DFT code", "energy_above_hull_meV_per_atom": 41, "magnetic_order": "none"}, "run_times": {"this_property": ["Our DFT code, r²SCAN single point with Bader charges (10 atoms, 320 k-points): 21 s on 4 vCPUs (Intel Xeon)."]}}